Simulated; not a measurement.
{"film": "amorphous In–Zn oxide (In:Zn = 2:1)", "defect": "one added Cl", "series": "Added Cl atoms in amorphous In–Zn oxide (In:Zn = 2:1), from site to site", "method": "Plane-wave PAW DFT in our DFT code, at the one k-point (¼, ¼, ¼) and at the film's own fixed lattice. r²SCAN found the structures, with the middle of a smooth cutoff at 330 eV in the searches and then at 540 eV. HSE06, DD-PBE0 and HISS are single points at those structures, at 510 eV. DD-PBE0 has 1/ε∞ = 0.246 of exact exchange, by the film's calculated ε∞, and HISS is a double range-separated hybrid. An even number of electrons was relaxed without spin, and then tested for a lower magnetic state in r²SCAN, but not in the hybrids. \"HSE06, relaxed\" is no single point, but has each structure converged again in HSE06. At each charge DFT relaxed starting structures about the site. Where a first round of those gave a form of the wanted sort, with an even number of electrons, a learned potential proposed more. The lowest form of that sort was taken, which needn't be the lowest in the cell. Where hops were searched, it then settled, step by step, into any lower minimum that it reaches with its charge kept, either over less than 0.2 eV or, if that minimum is no hop away, by a way no higher than its lowest hop. The film wasn't annealed about it. Only the ion Cl⁻ was searched, between the film's atoms or in the place of an O that it pushes out. The first starts lay within about 3.5 Å of the chosen O, and were followed wherever they relaxed to. A hop moves the defect by over 1.5 Å, or changes which anions are bonded to each other. It keeps its charge all the way, and in r²SCAN has a barrier back of at least 0.15 eV. Ways on which the charge leaves for a band weren't aimed at, and don't count. A move of under 2.5 Å counts only if the ion both loses a metal and gains one. Changing places with an O was hardly searched. A hop may only cross the void that it's in, and leaving that can take several times as much, so the lowest doesn't show how mobile it is. A hop's barrier is r²SCAN's highest saddle over the start, with no zero-point energy or correction for images. Where it has several, those within 0.1 eV of that one were tested too, and some lower ones, as where its prefactor is large. Its rate adds the waiting time over any of them that lengthens the wait by a quarter or more in some method. An untested one may still be the slowest. A rate is along that one way, and counts no time in any minimum but the start. A hop's end may fall further. A single hop may be undone, so these aren't the activation energies of diffusion. Climbing-image nudged elastic bands (NEBs) ran towards the likeliest neighbouring minima. A saddle was sought at each hump, and any that converged was relaxed down both sides, until saddles, or NEBs with no hump, joined the two ends, or a few rounds had run. The lowest hops found are given, with each sort of end in turn. Rates are from harmonic transition-state theory with quantum modes and no thermal expansion, times Skodje and Truhlar's tunnelling factor for a parabolic barrier. A prefactor is one saddle's rate divided by exp(−barrier/kT), so it includes the zero-point energy, which the barrier leaves out. Every method's rate has r²SCAN's prefactor, in which any other mode within 15 cm⁻¹ of zero counts as 15. The modes are the whole cell's, at the lower cutoff. Structures and charges are r²SCAN's. A way that was still unjoined after a few rounds of NEBs was dropped, unless those put it under every joined hop, in which case more were run. In, Ga and Zn count as bonded to O, F or N within 2.65, 2.35 and 2.5 Å, and to Cl within 0.35 more. Two anions are bonded within 2.1 Å, or 2.3 with Cl. A metal's count of O leaves out an added O₂. Its bond to O is broken or made if it passes that length by 0.15 Å on both sides.", "film's_making": "The film is modelled by 8 cubic, periodic and stoichiometric cells of 168 atoms, with no surface and no hydrogen of their own. A learned potential cooled each from a melt, at 30 K/ps from 1,900 to 700 K, at no pressure. Most compositions were cooled more slowly, but those like this one then tend to crystallise. r²SCAN relaxed the cells to zero pressure, though a cube keeps a shear stress of about 1 GPa, and aged them: it put a vacancy (neutral, and +2) or a proton at each O, or a hydride beside each metal atom, relaxed, undid that and relaxed again, and kept any form that was over 0.04 eV lower with no O–O or metal–metal bond. A wider search can still find lower ones. A sputtered or ALD film isn't made so, and its structure may differ.", "known_errors": "At 14 sites of seven such defects in two compositions, r²SCAN's search was repeated with about twice the starts and paths. Two, of F and Cl in an O's place, found lower starts and hadn't ended. Of the others' 14 lowest barriers, eight stayed within 0.05 eV, and six fell, by 3 to 23%, so a lower hop is often missed. Converged again in cells four times as large, in r²SCAN at the lower cutoff, 13 barriers moved by 0.06 eV (root mean square; 4% of their mean), and one of them by about 20%. Another, which moves 26 atoms, didn't converge there. At the same structures, 94 r²SCAN barriers, none of them O₂'s, differed in VASP by 0.05 eV (root mean square; 4% of their mean), and the oxide ion's by 9%. Against the RPA at the same structures, 131 barriers of F, Cl, N₂ and the oxide ion differed by 8% in r²SCAN, 4% in HSE06, 5% in DD-PBE0 and 14% in HISS (root mean squares, over their mean of 1.3 eV). These defects' prefactors weren't tested, and nor was the harmonic approximation.", "lab_check": "We know of no measured barrier or rate that is surely this defect's, so these values are unchecked.", "cell": {"atoms": "In48 Zn24 O96", "side_Å": 13.01, "film's_density_g/cm³": 6.48}, "site": "cell 6, site 77, an O that was chosen at random, apart from its cell's others", "charges": [{"charge": "−1", "start": {"it_is": "a chloride ion", "its_anions": [{"atom": "Cl", "its_metals_(and_how_many_O_each_has)": "Zn at 2.35 Å (3 O), In at 2.48 Å (4 O)", "Bader_charge_e": -0.65}]}, "search": "21 relaxations at neighbouring places, 37 NEBs and 19 saddles, some of which may be the same", "hops": [{"hop": "Cl moves to another place", "its_move_Å": 2.5, "its_metals": {"kept": "Zn", "lost": "In", "gained": "In4"}, "saddles_on_the_way": 4, "at_the_highest": "a rearrangement on the way", "film's_change": {"furthest_move": "O by 3.03 Å", "move_over_0.5_Å": "4 O, 1 Cl and 1 Zn", "bonds_broken": "5 In–O and 1 Zn–O", "bonds_made": "4 In–O and 4 Zn–O"}, "saddle": {"its_unstable_mode_moves_most": "O", "its_anions": [{"atom": "Cl", "its_metals_(and_how_many_O_each_has)": "Zn at 2.41 Å (4 O), Zn at 2.45 Å (3 O), Zn at 2.68 Å (4 O), Zn at 2.69 Å (4 O), In at 2.73 Å (5 O)", "Bader_charge_e": -0.67}], "moving_O's_metals": "Zn at 1.86 Å (5 O), In at 2.07 Å (6 O), In at 2.08 Å (5 O)", "atoms_within_3.5_Å_of_the_moving_O_xyz": "O 0.00 0.00 0.00; Zn 1.50 0.86 0.70; In -0.88 0.03 -1.87; In -1.21 -1.33 1.04; O -0.41 -2.12 -1.45; O -2.63 -0.37 -0.35; In 1.65 -1.62 -1.40; O 1.28 0.15 -2.69; O 1.92 2.36 -0.48; O 3.03 -0.27 -0.50; O -1.45 -0.10 2.72; O 2.25 -0.25 2.16; Zn -2.77 1.46 0.10; O -0.96 2.28 -1.96; O 0.89 2.22 2.15; O 0.13 -2.85 1.59", "imaginary_wavenumber_cm⁻¹": 85}, "end": {"it_is": "a chloride ion", "its_anions": [{"atom": "Cl", "its_metals_(and_how_many_O_each_has)": "Zn at 2.43 Å (4 O), In at 2.55 Å (5 O), In at 2.98 Å (6 O), In at 2.99 Å (6 O), In at 3.00 Å (5 O)", "Bader_charge_e": -0.7}]}, "end_over_the_start_eV": {"r²SCAN": 0.82, "HSE06": 0.92, "DD-PBE0": 0.92, "HISS": 1.03, "HSE06, relaxed": 0.9}, "barrier_eV": {"r²SCAN": 1.01, "HSE06": 1.08, "DD-PBE0": 1.08, "HISS": 1.16, "HSE06, relaxed": 1.07}, "barrier's_range_across_methods": {"eV": 0.14, "percent_of_their_mean": 13}, "zero-point_change_eV": -0.04, "other_saddles_that_slow_it": [{"over_r²SCAN's_highest_eV": {"r²SCAN": -0.02, "HSE06": 0.01, "DD-PBE0": 0.01, "HISS": 0.07}, "imaginary_wavenumber_cm⁻¹": 47, "zero-point_change_eV": -0.05, "prefactor_THz": {"100 °C": 110.0, "250 °C": 96.0, "400 °C": 92.0}}, {"over_r²SCAN's_highest_eV": {"r²SCAN": -0.23, "HSE06": -0.22, "DD-PBE0": -0.22, "HISS": -0.13}, "imaginary_wavenumber_cm⁻¹": 43, "zero-point_change_eV": -0.04, "prefactor_THz": {"100 °C": 21.0, "250 °C": 18.0, "400 °C": 17.0}}], "rates": {"100 °C": {"prefactor_THz": 210.0, "log10_of_the_rate_per_second": {"r²SCAN": 0.3, "HSE06": -0.9, "DD-PBE0": -0.8, "HISS": -2.6, "HSE06, relaxed": -0.7}, "range_in_decades": 2.9}, "250 °C": {"prefactor_THz": 200.0, "log10_of_the_rate_per_second": {"r²SCAN": 4.2, "HSE06": 3.3, "DD-PBE0": 3.3, "HISS": 2.1, "HSE06, relaxed": 3.4}, "range_in_decades": 2.1}, "400 °C": {"prefactor_THz": 200.0, "log10_of_the_rate_per_second": {"r²SCAN": 6.3, "HSE06": 5.6, "DD-PBE0": 5.6, "HISS": 4.7, "HSE06, relaxed": 5.7}, "range_in_decades": 1.6}}, "notes": ["Its rates count the other saddles given too, while the barrier and the prefactor beside them are those of r²SCAN's highest alone. A height over it is from single points at both saddles, as the search left them, with spin tested only at a narrow gap. Relaxed HSE06 takes HSE06's."]}, {"hop": "Cl moves to another place", "its_move_Å": 2.81, "its_metals": {"kept": "Zn", "lost": "In", "gained": "Zn3"}, "saddles_on_the_way": 4, "at_the_highest": "a rearrangement on the way", "film's_change": {"furthest_move": "Cl by 2.81 Å", "move_over_0.5_Å": "1 Cl, 16 O, 4 Zn and 1 In", "bonds_broken": "9 In–O and 8 Zn–O", "bonds_made": "7 In–O and 7 Zn–O"}, "saddle": {"its_unstable_mode_moves_most": "O", "its_anions": [{"atom": "Cl", "its_metals_(and_how_many_O_each_has)": "Zn at 2.29 Å (3 O), Zn at 2.43 Å (3 O), Zn at 2.63 Å (4 O), Zn at 2.80 Å (3 O), In at 2.97 Å (5 O)", "Bader_charge_e": -0.66}], "moving_O's_metals": "Zn at 1.92 Å (3 O), In at 2.05 Å (5 O), In at 2.12 Å (6 O)", "atoms_within_3.5_Å_of_the_moving_O_xyz": "O 0.00 0.00 0.00; Zn 0.59 0.70 -1.68; In -1.21 -1.61 0.39; In 0.65 0.89 1.81; Zn -2.15 1.36 -0.59; O -2.51 0.05 0.83; O 2.17 -0.44 -1.47; In 2.29 -1.49 0.30; O 1.67 2.14 0.42; O 0.67 -2.87 0.28; O 1.91 -0.81 2.21; O -0.95 2.31 2.23; Cl -1.20 0.51 -3.08; O -0.77 -0.19 3.26; O -1.58 -2.72 -1.37; O -1.37 2.94 -1.24"}, "end": {"it_is": "a chloride ion", "its_anions": [{"atom": "Cl", "its_metals_(and_how_many_O_each_has)": "Zn at 2.20 Å (3 O), Zn at 2.45 Å (3 O), Zn at 2.54 Å (3 O), Zn at 2.60 Å (3 O)", "Bader_charge_e": -0.64}]}, "end_over_the_start_eV": {"r²SCAN": 0.59, "HSE06": 0.54, "DD-PBE0": 0.54, "HISS": 0.45, "HSE06, relaxed": 0.53}, "barrier_eV": {"r²SCAN": 1.02, "HSE06": 1.04, "DD-PBE0": 1.04, "HISS": 1.05, "HSE06, relaxed": 1.04}, "barrier's_range_across_methods": {"eV": 0.03, "percent_of_their_mean": 3}, "notes": ["It has no rates, as the start or the saddle has another imaginary mode, or the saddle none.", "Much of the cell rearranges on the way, so its barrier and prefactor may depend strongly on the cell's size."]}], "barriers_of_the_other_hops_that_were_found,_in_r²SCAN_at_the_lower_cutoff_eV": [1.14, 2.33, 2.73]}], "note_on_the_runs": "A run of rough relaxations has up to four, with the time of all and the steps of the longest.", "run_times": ["rough r²SCAN relaxations of a search, in our DFT code, 6 runs (169 atoms): 312 to 962 s each on 4 vCPUs (AMD EPYC).", "rough r²SCAN bands, with their saddles and descents, in our DFT code, 37 runs (169 atoms): 163 to 6,739 s each on 4 vCPUs (AMD EPYC, AMD EPYC 9755, Intel Xeon).", "r²SCAN saddle search and single point, in our DFT code, 2 runs (169 atoms): 379 to 561 s each on 8 vCPUs (AMD EPYC 9755).", "single points in HSE06, DD-PBE0, HISS, with the search for lower states, in our DFT code, 4 runs (169 atoms): 39 to 43 s each on one H100.", "HSE06 saddle search and single point, in our DFT code, 2 runs (169 atoms): 32 to 35 s each on one H100.", "r²SCAN relaxation and single point, in our DFT code, 2 runs (169 atoms): 311 to 315 s each on 8 vCPUs (AMD EPYC 9755).", "HSE06 relaxation and single point, in our DFT code, 2 runs (169 atoms): 21 to 24 s each on one H100.", "the whole cell's rough r²SCAN force constants, by finite differences, in our DFT code, 3 runs (169 atoms): 11,970 to 20,940 s each on 4 vCPUs (AMD EPYC, Intel Xeon).", "the whole cell's rough r²SCAN force constants, by finite differences, in our DFT code, 2 runs (169 atoms): 218 to 246 s each on one H100.", "single points in r²SCAN, HSE06, DD-PBE0, HISS, with the search for lower states, in our DFT code, 4 runs (169 atoms): 46 to 132 s each on one H100."]}